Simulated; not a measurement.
{"series": "Adsorption of compounds of Ru on fluorinated bixbyite Y₂O₃(111), with 3.1 bridging F per nm²", "what_changes": "the ligands", "about": "These values are gathered from the members' own records, and the series may have further members that aren't given here. A pair of members is compared in the methods that have both. The methods disagree on it if two put it in opposite orders, each by more than any stated margin, and it's otherwise too close to tell if one is within that margin. Signs are counted likewise. A percentage is null where the mean size is within the margin. Agreement between methods doesn't show that they're right.", "quantities": [{"quantity": "adsorption energy, in eV", "methods_and_checks": ["Plane-wave PAW DFT, with one adsorbate in a periodic slab's cell. A learned potential proposed the poses, r²SCAN+rVV10 relaxed the best, and the other functionals took its lowest structure, which they relaxed again on metals and left as it was elsewhere, so another form may be lower in them. Each value is for the lowest structure found in which the adsorbate stays whole, counted from the clean slab and the free adsorbate, and is negative for binding. A member that reacted in every start, or in effect in its lowest structure, is missing. Reactions weren't searched for and no barrier was calculated, so a member with no remark on a lower product may be only metastable too. Members can also differ in their cell, as each one's coverage shows, and unlike surfaces in their slab's thickness and in how fully they're ended."], "members": [{"member": "RuO4", "note": "0.5 per nm²; O bonded to the surface's Y at 2.46 Å; its class is unchecked against measurements", "r²SCAN+rVV10": -1.35, "rev-vdW-DF2": -1.05, "RPBE-D3": -0.71, "HSE06-D3": -1.08, "ωB97M-V": -1.02}, {"member": "RuCp2", "note": "0.5 per nm²; C bonded to the surface's Y at 3.02 Å; its class is unchecked against measurements", "r²SCAN+rVV10": -1.17, "rev-vdW-DF2": -0.99, "RPBE-D3": -1.06, "HSE06-D3": -1.36, "ωB97M-V": -1.21}, {"member": "Ru(EtCp)2", "note": "0.5 per nm²; C bonded to the surface's Y at 3.04 Å; its class is unchecked against measurements", "r²SCAN+rVV10": -1.32, "rev-vdW-DF2": -1.1, "RPBE-D3": -1.21, "HSE06-D3": -1.58, "ωB97M-V": -1.37}], "agreement": {"margin": 0.05, "all methods": {"on_each_member's_sign": {"agree": 3, "disagree": 0}, "on_each_pair's_order": {"agree": 1, "disagree": 1, "too_close_to_tell": 1}}, "rev-vdW-DF2 against r²SCAN+rVV10": {"on_each_member's_sign": {"agree": 3, "disagree": 0}, "on_each_pair's_order": {"agree": 2, "disagree": 0, "too_close_to_tell": 1}, "mean_difference": 0.233, "mean_absolute_difference_as_percent_of_the_mean_size": 18.2, "mean_absolute_difference_in_changes_between_members_as_percent_of_their_mean_size": 66.7}, "RPBE-D3 against r²SCAN+rVV10": {"on_each_member's_sign": {"agree": 3, "disagree": 0}, "on_each_pair's_order": {"agree": 1, "disagree": 1, "too_close_to_tell": 1}, "mean_difference": 0.287, "mean_absolute_difference_as_percent_of_the_mean_size": 22.4, "mean_absolute_difference_in_changes_between_members_as_percent_of_their_mean_size": 294.4}, "HSE06-D3 against r²SCAN+rVV10": {"on_each_member's_sign": {"agree": 3, "disagree": 0}, "on_each_pair's_order": {"agree": 1, "disagree": 1, "too_close_to_tell": 1}, "mean_difference": -0.06, "mean_absolute_difference_as_percent_of_the_mean_size": 18.8, "mean_absolute_difference_in_changes_between_members_as_percent_of_their_mean_size": 294.4}, "ωB97M-V against r²SCAN+rVV10": {"on_each_member's_sign": {"agree": 3, "disagree": 0}, "on_each_pair's_order": {"agree": 1, "disagree": 1, "too_close_to_tell": 1}, "mean_difference": 0.08, "mean_absolute_difference_as_percent_of_the_mean_size": 10.9, "mean_absolute_difference_in_changes_between_members_as_percent_of_their_mean_size": 211.1}}}]}